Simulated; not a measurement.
{"material": "Pnnm CaCl₂(010) on Ia-3 Y₂O₃(110)", "family": "junctions of semiconductors and insulators", "design": {"substrate": "Y2O3", "film": "CaCl2", "fit": 1}, "method": "One abrupt interface between two stoichiometric slabs in vacuum, at 0 K, with the film strained to the substrate. Indices are on the axes of each space group's standard setting. Each crystal was relaxed beforehand in r²SCAN+rVV10 in VASP. The learned potential PET-MAD ranked its faces and endings, and with D3 chose the arrangement, and but for magnetic metals and some other magnets set the film's thinning and inner displacements and each slab's far face, which DFT holds as they are. r²SCAN+rVV10 in our DFT code (PAW, 480 eV, dipole correction) relaxed up to 6 Å on each side of the interface, and the same atoms of each slab alone, for up to three pairs of endings. The values are those of the pair with the highest work of separation less the cost of its two cuts, which is the potential's less what the bare slabs gain in DFT. Band edges are those of the unstrained bulk crystals in HSE06, plus any spin–orbit shift from r²SCAN in VASP, lined up by the atoms' potentials in each slab's middle, and followed to the interface along any field there.", "check_against_measurements": {"summary": "The valence offsets were compared with published measurements on 103 pairs, whatever face was measured, and the conduction offsets on 40, many of them derived from measured gaps. They were 0.91 and 0.93 eV off (root mean square). Half of the valence offsets were within 0.38 eV, but 19 missed by over 1 eV, and the worst by 3.9 eV. Sorted afterwards, those with a face that is said to be made neutral by a partly filled plane, or with a warning of a field, did no better than predicting no change, and those with a gap of over 6 eV were about 1.2 eV off. The work and the dipole are unchecked. About a fifth of the library was added after this comparison: most of its magnets, ordered alloys and semimetals, every crystal of over 24 atoms, and those with Pr, Nd or a noble gas.", "properties": {"valence offset": {"bar": "missed, with a mean error in a change of 0.92 eV, against a bar of 0.35 and 1.76 for predicting no change", "least_change_taken_as_resolved": "0.95 eV"}, "conduction offset": {"bar": "missed, with a mean error in a change of 0.70 eV, against a bar of 0.35 and 1.42 for predicting no change", "least_change_taken_as_resolved": "0.95 eV"}}}, "warnings": ["Only those faces of Y₂O₃ that have small cells were tried, so it may have one of lower energy.", "Nothing tests how far the two crystals would react in time, or whether this interface could be grown. Other faces, endings or oxygen contents can give very different values."], "caution": "Some of these results are doubtful; see the notes after them.", "substrate": {"formula": "Y2O3", "space_group": "Ia-3", "lattice_lengths_A": [10.585, 10.585, 10.585], "face": "(110)", "cells_in_the_ending": 1, "outer_planes_before_relaxing": "YO₃, Y₃O₂ at 0.4 Å, O at 0.6 Å, Y₃O₃ at 2.1 Å", "on_the_relaxed_bare_face": "each element's outermost atom lies at a depth of 0.0 Å for O and 0.2 Å for Y", "hse06_gap_eV": 5.68, "r2scan_rvv10_gap_without_spin_orbit_coupling_eV": 4.61, "spin_orbit_coupling_included": true, "bare_ionisation_energy_eV": 6.1, "bare_electron_affinity_eV": 0.42}, "film": {"formula": "CaCl2", "space_group": "Pnnm", "lattice_lengths_A": [6.204, 6.471, 4.142], "face": "(010)", "cells_in_the_ending": 1, "outer_planes_before_relaxing": "Cl, Ca at 1.1 Å, Cl at 2.2 Å", "on_the_relaxed_bare_face": "each element's outermost atom lies at a depth of 0.0 Å for Cl and 1.2 Å for Ca", "note": "The lattice lengths are the unstrained crystal's, and the bare levels the strained film's.", "hse06_gap_eV": 7.04, "r2scan_rvv10_gap_without_spin_orbit_coupling_eV": 6.0, "spin_orbit_coupling_included": false, "bare_ionisation_energy_eV": 8.88, "bare_electron_affinity_eV": 1.84}, "fit": "6 cells of CaCl₂(010) on 2 of Y₂O₃(110), with [102] along [001], in 158.5 Å² and 308 atoms; the film is strained by +4.3% and −1.5% in the plane and −1.5% along its normal", "values": {"valence_offset_eV": -0.38, "conduction_offset_eV": 0.99, "work_of_separation_J_per_m2": 0.92, "shortest_distance_across_A": 2.2, "interface_dipole_eV": 2.41, "alignment": "straddling (type I), with the lower conduction edge in Y₂O₃ and the higher valence edge in Y₂O₃"}, "standard_errors": {}, "definitions": {"valence_offset_eV": "The film's valence edge less the substrate's.", "conduction_offset_eV": "The film's conduction edge less the substrate's.", "work_of_separation_J_per_m2": "The energy to part the interface into two relaxed slabs, with the film still strained.", "shortest_distance_across_A": "The shortest distance between an atom of the substrate and one of the film.", "interface_dipole_eV": "How far joining raises the film's levels against the substrate's, from where a common vacuum level puts them."}, "search": ["the learned potential PET-MAD, with D3's dispersion, relaxed 64 placings of 2 pairs of endings, and has a work of separation of 0.95 J/m² for this one", "Y₂O₃ ends, before relaxing and in one cell of its face, in YO₃, Y₃O₂ at 0.4 Å, O at 0.6 Å, Y₃O₃ at 2.1 Å", "CaCl₂ ends, before relaxing and in one cell of its face, in Cl, Ca at 1.1 Å, Cl at 2.2 Å"], "other_endings": ["in the same DFT with Y₂O₃ ending in Y₃O₃, YO₃ at 0.4 Å, YO₃ at 1.9 Å, Y₃O₂ at 2.2 Å, which ranks 0.23 J/m² behind: valence offset −1.06 eV, conduction offset +0.30 eV, dipole +1.89 eV and work of separation 0.68 J/m², with a bare ionisation energy of 5.92 eV for Y₂O₃ and Ca–O nearest across (its joined cell's furthest atom, of Ca, moved 1.29 Å; less sure, for a rearranged joined cell and the start of a reaction or of mixing)"], "bonding": "shortest distance across 2.20 Å (Ca–O, the film's atom first); contacts within 1.17 times their covalent radii and 0.7 Å of both atoms' shortest: Ca–O 5.7 per nm² at 2.20–2.44 Å, Cl–Y 6.3 per nm² at 2.65–2.92 Å", "structure": {"cell_A": [[6.111, 8.643, 0.0], [-12.223, 8.643, 0.0], [0.0, 0.0, 50.4]], "symbols": "Y O O O Y Y O O O Y O Y O O Y Y O O Y O Y O O O Y Y O O O Y O Y O O Y Y O O Y O Y O O O Y Y O O O Y O Y O O Y Y O O Y O Y O O O Y Y O O O Y O Y O O Y Y O O Y O Y O O O Y Y O O O Y O Y O O Y Y O O Y O Y O O O Y Y O O O Y O Y O O Y Y O O Y O Y O O O Y Y O O O Y O Y O O Y Y O O Y O Y O O O Y Y O O O Y O Y O O Y Y O O Y O Y O O O Y Y O O O Y O Y O O Y Y O O Y O Y O O O Y Y O O O Y O Y O O Y Y O O Y O Cl Ca Cl Cl Ca Cl Cl Ca Cl Cl Ca Cl Cl Ca Cl Cl Ca Cl Cl Ca Cl Cl Ca Cl Cl Ca Cl Cl Ca Cl Cl Ca Cl Cl Ca Cl Cl Ca Cl Cl Ca Cl Cl Ca Cl Cl Ca Cl Cl Ca Cl Cl Ca Cl Cl Ca Cl Cl Ca Cl Cl Ca Cl Cl Ca Cl Cl Ca Cl Cl Ca Cl Cl Ca Cl Cl Ca Cl Cl Ca Cl Cl Ca Cl Cl Ca Cl Cl Ca Cl Cl Ca Cl Cl Ca Cl Cl Ca Cl Cl Ca Cl Cl Ca Cl Cl Ca Cl", "substrate_atoms": 200, "positions_from_the_learned_potential_A": [[1.74, 5.12, 6.84], [5.42, 8.01, 6.81], [-7.07, 9.47, 6.8], [-8.3, 13.78, 6.88], [-7.84, 11.57, 7.04], [-1.75, 7.26, 7.06], [-5.73, 11.91, 7.19], [2.05, 3.07, 7.13], [-0.43, 5.52, 7.01], [-4.92, 9.83, 7.22], [-0.76, 8.55, 8.42], [4.39, 6.61, 8.42], [2.04, 6.4, 8.55], [-0.49, 2.27, 8.71], [-1.5, 4.28, 8.67], [-7.67, 8.62, 8.74], [-5.62, 14.97, 8.83], [-8.2, 10.82, 9.07], [-10.54, 10.66, 9.02], [-5.43, 8.74, 9.07], [-1.33, 7.4, 10.44], [-5.63, 11.89, 10.49], [-8.16, 14.25, 10.46], [-0.47, 5.26, 10.57], [1.73, 5.68, 10.67], [-4.4, 10.01, 10.65], [2.05, 3.47, 10.73], [0.84, 7.84, 10.81], [-11.37, 9.43, 10.82], [-7.83, 12.04, 10.89], [3.92, 8.64, 12.2], [-4.78, 13.1, 12.27], [-2.33, 6.71, 12.28], [-8.44, 10.48, 12.44], [-7.64, 15.12, 12.52], [1.53, 2.16, 12.52], [-0.73, 2.48, 12.6], [2.33, 6.25, 12.76], [1.73, 8.5, 12.76], [-6.97, 12.97, 12.84], [-4.38, 9.58, 14.15], [2.19, 3.52, 14.22], [-0.86, 5.12, 14.23], [-11.23, 9.5, 14.31], [-1.73, 7.28, 14.39], [-7.84, 11.6, 14.39], [0.47, 7.7, 14.47], [5.12, 7.38, 14.54], [-6.58, 9.72, 14.55], [1.33, 5.54, 14.63], [-6.84, 12.87, 15.94], [1.33, 2.3, 16.02], [-4.05, 10.76, 16.02], [2.58, 6.62, 16.18], [-7.64, 8.64, 16.26], [-1.53, 4.32, 16.26], [-8.69, 10.66, 16.34], [-2.06, 6.52, 16.5], [-7.44, 14.98, 16.5], [0.73, 4.41, 16.58], [-7.44, 11.74, 17.89], [0.47, 7.56, 17.97], [-11.23, 9.91, 17.98], [-6.58, 9.58, 18.05], [-4.38, 10.0, 18.13], [1.73, 5.68, 18.13], [5.12, 7.79, 18.21], [-5.25, 12.16, 18.29], [-8.31, 13.77, 18.3], [-1.73, 7.7, 18.37], [0.84, 4.3, 19.64], [-7.85, 8.78, 19.77], [-8.44, 11.02, 19.77], [-5.38, 14.8, 19.94], [-10.69, 10.78, 20.0], [-7.63, 15.12, 19.98], [2.34, 6.82, 20.02], [-3.76, 10.57, 20.26], [-1.32, 4.17, 20.21], [-10.04, 8.63, 20.31], [1.72, 5.26, 21.58], [5.21, 7.82, 21.72], [-6.89, 9.44, 21.71], [-8.19, 13.8, 21.74], [-7.82, 11.62, 21.89], [-1.67, 7.26, 21.93], [-5.57, 12.04, 21.99], [2.03, 3.05, 22.02], [-0.49, 5.35, 21.99], [-4.74, 9.87, 22.17], [-0.83, 8.55, 23.63], [4.22, 6.64, 23.42], [2.03, 6.73, 23.08], [-0.44, 2.19, 23.72], [-4.61, 13.03, 23.69], [-7.64, 8.7, 23.69], [-5.82, 14.87, 23.87], [-8.23, 10.8, 23.84], [-10.38, 10.63, 23.91], [-5.34, 8.7, 24.02], [-1.32, 13.77, 6.84], [-3.74, 8.01, 6.81], [2.1, 9.47, 6.8], [-5.24, 5.14, 6.88], [1.32, 11.57, 7.04], [-4.81, 15.91, 7.06], [-2.68, 3.27, 7.19], [-1.01, 11.71, 7.13], [-3.49, 14.17, 7.01], [4.25, 9.83, 7.22], [-9.92, 8.55, 8.42], [-4.77, 6.61, 8.42], [-7.13, 6.4, 8.55], [-3.55, 10.91, 8.71], [-4.55, 12.93, 8.67], [1.5, 8.62, 8.74], [-2.56, 6.33, 8.83], [0.96, 10.82, 9.07], [-1.37, 10.66, 9.02], [3.74, 8.74, 9.07], [-4.38, 16.05, 10.44], [-2.57, 3.25, 10.49], [-5.1, 5.61, 10.46], [-3.53, 13.9, 10.57], [-7.44, 5.68, 10.67], [-1.35, 1.37, 10.65], [-1.0, 12.11, 10.73], [-8.33, 7.84, 10.81], [-2.21, 9.43, 10.82], [-4.77, 3.39, 10.89], [-5.25, 8.64, 12.2], [-1.73, 4.46, 12.27], [-5.38, 15.36, 12.28], [0.73, 10.48, 12.44], [-4.58, 6.48, 12.52], [-1.53, 10.8, 12.52], [-3.78, 11.13, 12.6], [-6.84, 6.25, 12.76], [-7.44, 8.5, 12.76], [-3.92, 4.33, 12.84], [-1.33, 0.94, 14.15], [-0.86, 12.16, 14.22], [-3.92, 13.77, 14.23], [-2.06, 9.5, 14.31], [-4.78, 15.92, 14.39], [1.33, 11.6, 14.39], [-8.69, 7.7, 14.47], [-4.05, 7.38, 14.54], [2.58, 9.72, 14.55], [-7.84, 5.54, 14.63], [-3.78, 4.23, 15.94], [-1.73, 10.94, 16.02], [-0.99, 2.12, 16.02], [-6.58, 6.62, 16.18], [1.53, 8.64, 16.26], [-4.58, 12.96, 16.26], [0.47, 10.66, 16.34], [-5.12, 15.17, 16.5], [-4.38, 6.34, 16.5], [-2.33, 13.05, 16.58], [-4.38, 3.1, 17.89], [-8.69, 7.56, 17.97], [-2.06, 9.91, 17.98], [2.58, 9.58, 18.05], [-1.33, 1.36, 18.13], [-7.44, 5.68, 18.13], [-4.05, 7.79, 18.21], [-2.19, 3.52, 18.29], [-5.25, 5.13, 18.3], [-4.78, 16.35, 18.37], [-2.19, 12.99, 19.72], [1.35, 8.78, 19.76], [0.72, 11.07, 19.77], [-2.32, 6.17, 19.93], [-1.52, 10.83, 19.98], [-4.58, 6.5, 20.0], [-6.83, 6.81, 20.12], [-0.73, 1.92, 20.24], [-4.37, 12.85, 20.23], [-0.84, 8.67, 20.38], [-7.44, 5.33, 21.73], [-3.84, 7.82, 21.75], [2.19, 9.54, 21.7], [-5.12, 5.22, 21.81], [1.34, 11.66, 21.88], [-4.83, 15.96, 21.98], [-2.55, 3.38, 21.98], [-1.05, 11.72, 22.04], [-3.53, 14.08, 22.1], [-1.7, 1.2, 22.13], [-9.84, 8.66, 23.25], [-4.69, 6.66, 23.49], [-7.02, 6.42, 23.72], [-3.58, 10.97, 23.87], [-1.4, 4.25, 23.65], [1.55, 8.69, 23.65], [-2.48, 6.19, 23.85], [0.91, 10.94, 23.96], [-1.36, 10.65, 23.86], [3.73, 8.77, 24.04], [-9.12, 10.92, 43.6], [2.08, 4.44, 42.38], [0.53, 2.28, 41.42], [-8.58, 13.09, 40.2], [-1.03, 2.29, 39.22], [0.34, 4.45, 38.17], [-8.83, 10.93, 37.09], [2.02, 4.45, 36.04], [0.63, 2.29, 34.99], [-8.53, 13.09, 33.9], [-1.04, 2.29, 32.85], [0.34, 4.45, 31.8], [-8.83, 10.93, 30.71], [1.94, 4.54, 29.68], [0.69, 2.52, 28.56], [3.65, 6.05, 25.99], [-1.24, 1.11, 25.64], [0.6, 4.92, 25.24], [-3.0, 6.6, 43.6], [-4.03, 8.76, 42.38], [-5.58, 6.6, 41.42], [-2.47, 8.77, 40.2], [-7.14, 6.61, 39.22], [-5.77, 8.77, 38.17], [-2.72, 6.61, 37.09], [-4.1, 8.77, 36.04], [-5.48, 6.61, 34.99], [-2.42, 8.77, 33.9], [-7.15, 6.61, 32.85], [-5.77, 8.77, 31.8], [-2.72, 6.61, 30.71], [-4.14, 8.69, 29.62], [-5.66, 6.5, 28.81], [-1.34, 11.89, 26.23], [-7.12, 6.09, 26.05], [-2.88, 8.55, 27.02], [3.11, 6.6, 43.6], [2.08, 8.76, 42.38], [0.53, 6.6, 41.42], [3.64, 8.77, 40.2], [-1.03, 6.61, 39.22], [0.34, 8.77, 38.17], [3.39, 6.61, 37.09], [2.02, 8.77, 36.04], [0.63, 6.61, 34.99], [3.69, 8.77, 33.9], [-1.04, 6.61, 32.85], [0.34, 8.77, 31.8], [3.39, 6.61, 30.71], [1.97, 8.69, 29.52], [0.45, 6.53, 28.74], [4.17, 8.81, 28.01], [-1.16, 7.12, 25.47], [1.01, 8.69, 26.33], [-3.0, 10.92, 43.6], [-4.03, 13.08, 42.38], [-5.58, 10.92, 41.42], [-2.47, 13.09, 40.2], [-7.14, 10.93, 39.22], [-5.77, 13.09, 38.17], [-2.72, 10.93, 37.09], [-4.1, 13.09, 36.04], [-5.48, 10.93, 34.99], [-2.42, 13.09, 33.9], [-7.15, 10.93, 32.85], [-5.77, 13.09, 31.8], [-2.72, 10.93, 30.71], [-4.08, 13.06, 29.76], [-5.18, 10.89, 28.47], [-3.53, 14.12, 26.16], [-4.82, 10.0, 25.73], [-6.27, 12.25, 25.66], [-3.0, 2.28, 43.6], [-4.03, 4.44, 42.38], [0.53, 10.92, 41.42], [-2.47, 4.45, 40.2], [-1.03, 10.93, 39.22], [-5.77, 4.45, 38.17], [-2.72, 2.29, 37.09], [-4.1, 4.45, 36.04], [0.63, 10.93, 34.99], [-2.42, 4.45, 33.9], [-1.04, 10.93, 32.85], [-5.77, 4.45, 31.8], [-2.72, 2.29, 30.71], [-4.06, 4.47, 29.82], [0.7, 11.09, 28.75], [-2.25, 3.46, 26.29], [1.28, 11.38, 26.11], [-4.61, 5.46, 25.92], [-9.12, 6.6, 43.6], [-10.14, 8.76, 42.38], [-5.58, 15.24, 41.42], [-8.58, 8.77, 40.2], [-7.14, 15.25, 39.22], [-11.89, 8.77, 38.17], [-8.83, 6.61, 37.09], [-10.21, 8.77, 36.04], [-5.48, 15.25, 34.99], [-8.53, 8.77, 33.9], [-7.15, 15.25, 32.85], [-11.89, 8.77, 31.8], [-8.83, 6.61, 30.71], [-10.47, 8.92, 29.53], [-5.56, 15.14, 28.87], [-7.39, 8.71, 26.47], [-5.99, 15.0, 26.2], [-10.97, 8.9, 26.19]], "relaxed_positions_A": [[1.74, 5.12, 6.84], [5.42, 8.01, 6.81], [-7.07, 9.47, 6.8], [-8.3, 13.78, 6.88], [-7.84, 11.57, 7.04], [-1.75, 7.26, 7.06], [-5.73, 11.91, 7.19], [2.05, 3.07, 7.13], [-0.43, 5.52, 7.01], [-4.92, 9.83, 7.22], [-0.76, 8.55, 8.42], [4.39, 6.61, 8.42], [2.04, 6.4, 8.55], [-0.49, 2.27, 8.71], [-1.5, 4.28, 8.67], [-7.67, 8.62, 8.74], [-5.62, 14.97, 8.83], [-8.2, 10.82, 9.07], [-10.54, 10.66, 9.02], [-5.43, 8.74, 9.07], [-1.33, 7.4, 10.44], [-5.63, 11.89, 10.49], [-8.16, 14.25, 10.46], [-0.47, 5.26, 10.57], [1.73, 5.68, 10.67], [-4.4, 10.01, 10.65], [2.05, 3.47, 10.73], [0.84, 7.84, 10.81], [-11.37, 9.43, 10.82], [-7.83, 12.04, 10.89], [3.92, 8.64, 12.2], [-4.78, 13.1, 12.27], [-2.33, 6.71, 12.28], [-8.44, 10.48, 12.44], [-7.64, 15.12, 12.52], [1.53, 2.16, 12.52], [-0.73, 2.48, 12.6], [2.33, 6.25, 12.76], [1.73, 8.5, 12.76], [-6.97, 12.97, 12.84], [-4.38, 9.58, 14.15], [2.19, 3.52, 14.22], [-0.86, 5.12, 14.23], [-11.23, 9.5, 14.31], [-1.73, 7.28, 14.39], [-7.84, 11.6, 14.39], [0.47, 7.7, 14.47], [5.12, 7.38, 14.54], [-6.58, 9.72, 14.55], [1.33, 5.54, 14.63], [-6.84, 12.87, 15.94], [1.33, 2.3, 16.02], [-4.05, 10.76, 16.02], [2.58, 6.62, 16.18], [-7.64, 8.64, 16.26], [-1.53, 4.32, 16.26], [-8.69, 10.66, 16.34], [-2.06, 6.52, 16.5], [-7.44, 14.98, 16.5], [0.73, 4.41, 16.58], [-7.44, 11.74, 17.89], [0.47, 7.56, 17.97], [-11.23, 9.91, 17.98], [-6.58, 9.58, 18.05], [-4.38, 10.0, 18.13], [1.73, 5.68, 18.13], [5.12, 7.79, 18.21], [-5.25, 12.16, 18.29], [-8.31, 13.77, 18.3], [-1.73, 7.7, 18.37], [0.84, 4.3, 19.64], [-7.85, 8.79, 19.77], [-8.44, 11.02, 19.76], [-5.38, 14.8, 19.94], [-10.69, 10.78, 20.0], [-7.64, 15.12, 19.99], [2.34, 6.81, 20.02], [-3.76, 10.58, 20.25], [-1.32, 4.17, 20.21], [-10.05, 8.62, 20.3], [1.73, 5.26, 21.58], [5.21, 7.82, 21.72], [-6.9, 9.44, 21.7], [-8.19, 13.79, 21.74], [-7.82, 11.61, 21.89], [-1.67, 7.25, 21.92], [-5.57, 12.04, 21.99], [2.03, 3.04, 22.01], [-0.48, 5.35, 21.99], [-4.74, 9.88, 22.17], [-0.82, 8.55, 23.62], [4.23, 6.65, 23.42], [2.05, 6.74, 23.06], [-0.44, 2.19, 23.72], [-4.6, 13.02, 23.69], [-7.65, 8.69, 23.67], [-5.81, 14.87, 23.86], [-8.24, 10.79, 23.84], [-10.38, 10.62, 23.91], [-5.35, 8.71, 24.01], [-1.32, 13.77, 6.84], [-3.74, 8.01, 6.81], [2.1, 9.47, 6.8], [-5.24, 5.14, 6.88], [1.32, 11.57, 7.04], [-4.81, 15.91, 7.06], [-2.68, 3.27, 7.19], [-1.01, 11.71, 7.13], [-3.49, 14.17, 7.01], [4.25, 9.83, 7.22], [-9.92, 8.55, 8.42], [-4.77, 6.61, 8.42], [-7.13, 6.4, 8.55], [-3.55, 10.91, 8.71], [-4.55, 12.93, 8.67], [1.5, 8.62, 8.74], [-2.56, 6.33, 8.83], [0.96, 10.82, 9.07], [-1.37, 10.66, 9.02], [3.74, 8.74, 9.07], [-4.38, 16.05, 10.44], [-2.57, 3.25, 10.49], [-5.1, 5.61, 10.46], [-3.53, 13.9, 10.57], [-7.44, 5.68, 10.67], [-1.35, 1.37, 10.65], [-1.0, 12.11, 10.73], [-8.33, 7.84, 10.81], [-2.21, 9.43, 10.82], [-4.77, 3.39, 10.89], [-5.25, 8.64, 12.2], [-1.73, 4.46, 12.27], [-5.38, 15.36, 12.28], [0.73, 10.48, 12.44], [-4.58, 6.48, 12.52], [-1.53, 10.8, 12.52], [-3.78, 11.13, 12.6], [-6.84, 6.25, 12.76], [-7.44, 8.5, 12.76], [-3.92, 4.33, 12.84], [-1.33, 0.94, 14.15], [-0.86, 12.16, 14.22], [-3.92, 13.77, 14.23], [-2.06, 9.5, 14.31], [-4.78, 15.92, 14.39], [1.33, 11.6, 14.39], [-8.69, 7.7, 14.47], [-4.05, 7.38, 14.54], [2.58, 9.72, 14.55], [-7.84, 5.54, 14.63], [-3.78, 4.23, 15.94], [-1.73, 10.94, 16.02], [-0.99, 2.12, 16.02], [-6.58, 6.62, 16.18], [1.53, 8.64, 16.26], [-4.58, 12.96, 16.26], [0.47, 10.66, 16.34], [-5.12, 15.17, 16.5], [-4.38, 6.34, 16.5], [-2.33, 13.05, 16.58], [-4.38, 3.1, 17.89], [-8.69, 7.56, 17.97], [-2.06, 9.91, 17.98], [2.58, 9.58, 18.05], [-1.33, 1.36, 18.13], [-7.44, 5.68, 18.13], [-4.05, 7.79, 18.21], [-2.19, 3.52, 18.29], [-5.25, 5.13, 18.3], [-4.78, 16.35, 18.37], [-2.19, 12.99, 19.72], [1.34, 8.78, 19.76], [0.72, 11.07, 19.77], [-2.32, 6.17, 19.93], [-1.52, 10.83, 19.98], [-4.58, 6.5, 20.0], [-6.84, 6.81, 20.12], [-0.73, 1.93, 20.24], [-4.37, 12.84, 20.24], [-0.85, 8.66, 20.37], [-7.43, 5.33, 21.72], [-3.85, 7.83, 21.75], [2.19, 9.54, 21.7], [-5.12, 5.22, 21.81], [1.34, 11.65, 21.88], [-4.83, 15.95, 21.97], [-2.56, 3.38, 21.98], [-1.04, 11.72, 22.03], [-3.52, 14.08, 22.09], [-1.71, 1.21, 22.14], [-9.84, 8.67, 23.22], [-4.69, 6.67, 23.48], [-7.02, 6.42, 23.71], [-3.57, 10.96, 23.86], [-1.41, 4.25, 23.64], [1.56, 8.69, 23.66], [-2.48, 6.2, 23.84], [0.91, 10.94, 23.95], [-1.36, 10.64, 23.86], [3.73, 8.78, 24.04], [-9.12, 10.93, 43.59], [2.07, 4.45, 42.37], [0.52, 2.29, 41.41], [-8.59, 13.09, 40.18], [-1.04, 2.29, 39.2], [0.33, 4.45, 38.16], [-8.84, 10.93, 37.08], [2.01, 4.45, 36.03], [0.62, 2.29, 34.98], [-8.54, 13.1, 33.88], [-1.05, 2.29, 32.83], [0.33, 4.45, 31.78], [-8.84, 10.93, 30.7], [1.94, 4.54, 29.68], [0.71, 2.53, 28.51], [3.65, 6.05, 25.98], [-1.23, 1.12, 25.64], [0.59, 4.97, 25.22], [-3.01, 6.61, 43.59], [-4.04, 8.77, 42.37], [-5.59, 6.61, 41.41], [-2.48, 8.77, 40.18], [-7.15, 6.61, 39.2], [-5.78, 8.77, 38.16], [-2.73, 6.61, 37.08], [-4.11, 8.77, 36.03], [-5.49, 6.61, 34.98], [-2.43, 8.77, 33.88], [-7.16, 6.61, 32.83], [-5.78, 8.77, 31.78], [-2.73, 6.61, 30.7], [-4.15, 8.69, 29.62], [-5.67, 6.5, 28.79], [-1.33, 11.88, 26.21], [-7.13, 6.09, 26.03], [-2.88, 8.55, 27.02], [3.1, 6.61, 43.59], [2.07, 8.77, 42.37], [0.52, 6.61, 41.41], [3.63, 8.77, 40.18], [-1.04, 6.61, 39.2], [0.33, 8.77, 38.16], [3.38, 6.61, 37.08], [2.01, 8.77, 36.03], [0.62, 6.61, 34.98], [3.68, 8.77, 33.88], [-1.05, 6.61, 32.83], [0.33, 8.77, 31.78], [3.38, 6.61, 30.7], [1.96, 8.69, 29.5], [0.43, 6.52, 28.72], [4.16, 8.82, 28.0], [-1.16, 7.13, 25.47], [1.0, 8.69, 26.32], [-3.01, 10.93, 43.59], [-4.04, 13.09, 42.37], [-5.59, 10.93, 41.41], [-2.48, 13.09, 40.18], [-7.15, 10.93, 39.2], [-5.78, 13.09, 38.16], [-2.73, 10.93, 37.08], [-4.11, 13.1, 36.03], [-5.49, 10.94, 34.98], [-2.43, 13.1, 33.88], [-7.16, 10.93, 32.83], [-5.78, 13.09, 31.78], [-2.73, 10.93, 30.7], [-4.08, 13.07, 29.75], [-5.19, 10.9, 28.45], [-3.54, 14.08, 26.19], [-4.82, 10.0, 25.73], [-6.28, 12.24, 25.63], [-3.01, 2.28, 43.59], [-4.04, 4.45, 42.37], [0.52, 10.93, 41.41], [-2.48, 4.45, 40.18], [-1.04, 10.93, 39.2], [-5.78, 4.45, 38.16], [-2.73, 2.29, 37.08], [-4.11, 4.45, 36.03], [0.62, 10.94, 34.98], [-2.43, 4.45, 33.88], [-1.05, 10.93, 32.83], [-5.78, 4.45, 31.78], [-2.73, 2.29, 30.7], [-4.07, 4.47, 29.81], [0.7, 11.09, 28.73], [-2.25, 3.47, 26.28], [1.29, 11.38, 26.09], [-4.61, 5.46, 25.9], [-9.12, 6.61, 43.59], [-10.15, 8.77, 42.37], [-5.59, 15.25, 41.41], [-8.59, 8.77, 40.18], [-7.15, 15.25, 39.2], [-11.89, 8.77, 38.16], [-8.84, 6.61, 37.08], [-10.22, 8.77, 36.03], [-5.49, 15.26, 34.98], [-8.54, 8.77, 33.88], [-7.16, 15.26, 32.83], [-11.89, 8.77, 31.78], [-8.84, 6.61, 30.7], [-10.47, 8.92, 29.52], [-5.57, 15.14, 28.86], [-7.39, 8.71, 26.45], [-6.0, 14.99, 26.2], [-10.97, 8.87, 26.17]], "largest_force_eV_per_A": 0.026}, "notes_on_the_results": {"warnings": ["The joined cell has rearranged, moving an atom of Cl in CaCl₂ by 3.5 Å, and another search could end elsewhere.", "The crystals have begun to react or mix, and the values include that. These atoms have lost at least half of their shortest bonds to their own crystal, and are bonded to the other: 2 Cl of CaCl₂ (from Ca to Y)."]}, "run_times": ["structure search with the learned potential PET-MAD and D3 (308 atoms): 894 s on 16 vCPUs (AMD EPYC).", "r²SCAN+rVV10 potentials and edges of a bulk crystal in our DFT code, 2 runs (6 to 40 atoms): 4 to 9 s each on 16 vCPUs (AMD EPYC).", "HSE06 band edges of a bulk crystal in our DFT code (40 atoms): 12 s on 60 vCPUs (AMD EPYC).", "HSE06 band edges of a bulk crystal in our DFT code (6 atoms): 8 s on 16 vCPUs (AMD EPYC).", "r²SCAN+rVV10 relaxation of a slab in our DFT code, 5 runs (108 to 308 atoms): 84 to 1,543 s each on 16 vCPUs (AMD EPYC).", "r²SCAN+rVV10 single point of a slab in our DFT code, 5 runs (108 to 308 atoms): 84 to 415 s each on 16 vCPUs (AMD EPYC, Intel Xeon)."]}